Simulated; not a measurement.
{"material": "amorphous Si₇₄Sc₂₆ oxide", "family": "silicate, aluminate and oxynitride glasses", "design": {"Al": 0, "Mg": 0, "Sr": 0, "La": 0, "Y": 0, "Sc": 26, "Ta": 0, "Ti": 0, "nitrogen": 0}, "nominal_atomic_percent": {"Si": 25.78, "Sc": 9.06, "O": 65.16}, "method": "One small cell of this glass, which a learned potential quenched from the melt. r²SCAN in the DFT code relaxed the atoms without spin, in a cell whose volume the potential had set, and HSE06 was run on the result. A gap lies between a cell's highest filled and lowest empty levels at Γ, so tail and defect states count. The formation energy is from the elements' crystals and O₂ and N₂ molecules, with no correction. The quench is many orders of magnitude faster than any real melt's, and the glass has no hydrogen or pores, so a deposited film may be denser or lighter. This composition may crystallise or unmix when it is really melted.", "check_against_measurements": "None of these values has been checked against measurements.", "atoms_in_the_cell": {"O": 54, "Sc": 8, "Si": 21}, "shows_crystalline_order": false, "formation_energy_ev_per_atom": -3.082, "r2scan_gap_ev": 4.782, "hse06_gap_ev": 6.082, "relaxation": {"converged": true, "steps": 8, "energy_change_ev": -0.109, "largest_force_left_ev_per_angstrom": 0.02}, "structure_from_the_learned_potential": {"cubic_cell_side_angstrom": 10.63, "positions_angstrom": {"O": [[4.07, 6.458, 0.74], [2.093, 4.969, 7.105], [5.232, 5.941, 6.669], [5.611, 2.419, 10.207], [4.634, 0.936, 8.017], [7.825, 5.836, 6.835], [8.213, 9.455, 6.068], [5.279, 3.227, 3.387], [3.456, 0.224, 1.575], [10.513, 5.713, 4.993], [1.459, 6.071, 9.493], [6.119, 7.743, 10.336], [8.288, 3.277, 10.486], [1.52, 8.702, 1.389], [2.174, 0.844, 9.319], [6.558, 3.958, 5.53], [4.961, 8.308, 3.155], [1.149, 3.394, 5.257], [0.119, 9.715, 9.908], [0.949, 1.187, 1.89], [7.097, 10.017, 9.178], [9.807, 3.923, 6.881], [6.233, 5.075, 10.558], [5.004, 1.657, 5.543], [9.472, 5.558, 8.993], [10.23, 7.237, 0.206], [10.027, 7.295, 7.004], [6.963, 3.469, 8.412], [10.37, 1.792, 9.633], [8.887, 1.939, 2.18], [6.553, 6.662, 1.988], [6.615, 6.508, 4.56], [3.454, 6.938, 8.18], [2.8, 2.716, 0.692], [3.587, 4.116, 5.077], [3.112, 4.747, 2.571], [2.907, 2.204, 3.288], [8.229, 1.266, 7.72], [2.99, 10.493, 6.11], [2.364, 9.381, 3.828], [0.305, 4.58, 0.523], [9.779, 9.385, 1.725], [10.012, 8.355, 4.463], [7.54, 8.735, 3.565], [9.452, 3.125, 4.378], [3.335, 4.368, 9.328], [8.148, 7.834, 8.585], [5.657, 8.313, 7.804], [1.516, 7.97, 5.792], [0.123, 0.094, 7.638], [7.256, 1.708, 4.324], [9.363, 0.209, 4.085], [4.014, 8.157, 5.809], [2.926, 2.442, 7.013]], "Sc": [[9.002, 2.992, 8.374], [2.698, 4.877, 0.696], [3.551, 2.242, 9.45], [0.507, 10.059, 2.911], [3.438, 8.951, 2.089], [6.486, 1.266, 8.642], [10.05, 2.624, 0.825], [8.92, 10.017, 7.788]], "Si": [[2.44, 3.739, 6.121], [6.381, 7.579, 3.335], [8.659, 9.348, 4.549], [8.845, 6.555, 7.827], [6.561, 5.538, 5.85], [6.022, 2.654, 4.723], [0.085, 8.74, 0.596], [4.578, 7.355, 7.085], [10.316, 4.081, 5.379], [0.637, 0.473, 9.119], [5.684, 6.456, 0.625], [8.756, 1.784, 3.753], [6.681, 8.465, 9.035], [10.61, 5.834, 10.166], [6.743, 3.635, 10.036], [0.076, 7.266, 5.518], [2.651, 5.585, 8.481], [3.873, 1.136, 6.59], [3.692, 3.613, 3.52], [2.711, 9.028, 5.387], [2.562, 1.543, 1.828]]}}, "structure_relaxed_by_dft": {"cubic_cell_side_angstrom": 10.63, "positions_angstrom": {"O": [[4.107, 6.381, 0.728], [2.091, 4.935, 7.119], [5.22, 5.907, 6.673], [5.63, 2.404, 10.22], [4.63, 0.973, 8.021], [7.81, 5.864, 6.828], [8.197, 9.468, 6.075], [5.267, 3.254, 3.38], [3.485, 0.267, 1.579], [10.503, 5.73, 4.982], [1.486, 6.043, 9.51], [6.108, 7.716, 10.324], [8.293, 3.258, 10.474], [1.537, 8.78, 1.385], [2.186, 0.853, 9.342], [6.569, 3.956, 5.52], [4.983, 8.316, 3.103], [1.135, 3.42, 5.228], [0.117, 9.742, 9.887], [0.959, 1.197, 1.883], [7.095, 9.986, 9.175], [9.787, 3.927, 6.859], [6.267, 5.057, 10.55], [4.994, 1.674, 5.54], [9.486, 5.577, 8.991], [10.28, 7.268, 0.194], [10.017, 7.306, 7.003], [6.977, 3.417, 8.419], [10.386, 1.811, 9.627], [8.874, 1.909, 2.168], [6.584, 6.647, 1.983], [6.586, 6.511, 4.555], [3.462, 6.909, 8.19], [2.815, 2.745, 0.717], [3.594, 4.1, 5.09], [3.067, 4.75, 2.604], [2.9, 2.21, 3.302], [8.218, 1.238, 7.757], [3.015, 10.469, 6.134], [2.356, 9.395, 3.86], [0.273, 4.598, 0.529], [9.783, 9.423, 1.691], [10.006, 8.373, 4.476], [7.542, 8.728, 3.57], [9.437, 3.136, 4.358], [3.361, 4.343, 9.331], [8.149, 7.82, 8.593], [5.661, 8.282, 7.792], [1.504, 7.97, 5.811], [0.123, 0.134, 7.624], [7.237, 1.71, 4.311], [9.346, 0.213, 4.087], [4.002, 8.117, 5.81], [2.882, 2.407, 6.977]], "Sc": [[8.998, 2.949, 8.353], [2.716, 4.876, 0.728], [3.555, 2.249, 9.483], [0.481, 10.087, 2.898], [3.438, 9.027, 2.136], [6.479, 1.235, 8.684], [10.011, 2.652, 0.811], [8.939, 10.013, 7.795]], "Si": [[2.425, 3.719, 6.114], [6.389, 7.575, 3.317], [8.647, 9.351, 4.564], [8.845, 6.557, 7.825], [6.553, 5.537, 5.841], [6.004, 2.666, 4.706], [0.116, 8.78, 0.577], [4.576, 7.324, 7.091], [10.299, 4.093, 5.367], [0.65, 0.498, 9.103], [5.714, 6.426, 0.623], [8.739, 1.787, 3.734], [6.682, 8.44, 9.03], [10.622, 5.846, 10.16], [6.75, 3.617, 10.028], [0.061, 7.278, 5.52], [2.661, 5.548, 8.494], [3.876, 1.135, 6.591], [3.679, 3.619, 3.53], [2.712, 9.014, 5.405], [2.564, 1.56, 1.841]]}}, "run_times": ["a learned potential's quench at 7 K/ps in LAMMPS, 4 melts to a run, 4 runs (399 atoms): 3,112 to 3,226 s each on 4 vCPUs (AMD EPYC).", "a learned potential's quench of 6 small cells in LAMMPS (83 atoms): 220 s on 4 vCPUs (AMD EPYC).", "r²SCAN relaxation, 6 runs (78 to 83 atoms): 28 to 65 s each on 16 vCPUs (AMD EPYC, Intel Xeon).", "r²SCAN single point, 6 runs (78 to 83 atoms): 6 to 11 s each on 16 vCPUs (AMD EPYC).", "HSE06 single point, 6 runs (78 to 83 atoms): 12 to 20 s each on 16 vCPUs (AMD EPYC)."]}